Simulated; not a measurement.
{"formula": "Ti10CuSn7", "space_group": "P-31m", "property": "magnetic ground state among collinear orders", "method": {"name": "r²SCAN", "program": "dft", "known_error": "On metals with no moment on V to Ni or in an f shell in our tests, it told rightly whether a magnet has a net moment or is an antiferromagnet in 4 of 7, gave moments to 7 of 18 that have no magnetic order, and made weak magnets' moments several times too large. Its competing phases and elements may have used any of our builds. Put on one zero, their energies agreed within 0.13 meV per atom in nine of ten, but about one magnetic run in fifty ended in another state."}, "notes": ["The moments are spins alone, and a site's is that within a sphere whose radius is about 0.4 of its atom's shortest bond.", "A label such as Ti1 counts that element's sites, in the structure's order.", "The values with spin–orbit coupling rest on a further run, with no atom moved and the spins started along c. All the others leave it out."], "caution": "Some of these results are doubtful; see the notes after them.", "structure": {"cell": {"a": 8.256, "c": 5.593}, "sites": [["Ti", "2c", "1/3", "2/3", 0], ["Ti", "2d", "1/3", "2/3", 0.5], ["Ti", "6k", 0.2744, 0, 0.2385], ["Cu", "1a", 0, 0, 0], ["Sn", "1b", 0, 0, 0.5], ["Sn", "6k", 0.3855, 0, 0.7471]], "relaxed_in": "r²SCAN", "starting_structure": "a guess, made by putting other elements into another crystal's structure, and relaxing or resizing it with learned potentials"}, "values": {"magnetic_order": "antiferromagnetic", "kind_of_order_is_decided_in_this_method": false, "net_moment_μB_per_formula_unit": 0.0, "site_moments_μB": {"Ti1": [0.44, -0.44], "Ti2": [0.33, -0.33], "Ti3": [0.05, -0.05]}, "with_spin_orbit": {"sizes_of_spin_moments_μB": {"Ti": {"from": 0.04, "to": 0.46}}}, "without_it_on_the_same_k_points": {"sizes_of_spin_moments_μB": {"Ti": {"from": 0.04, "to": 0.46}}}, "list_of_orders": [{"order": "the ground state's order (spins opposed in half of the Ti1–Ti2 pairs at 2.80 Å, none of the Ti1–Ti1 pairs at 4.77 Å and all at 5.60 Å)", "energy_meV_per_magnetic_atom": -1.3}, {"order": "spins opposed in none of the Ti1–Ti1 pairs at 4.77 Å and all at 5.60 Å (0.5 μB on only 1/5 of the Ti)", "energy_meV_per_magnetic_atom": -1.0}, {"order": "spins opposed in half of the Ti1–Ti2 pairs at 2.80 Å, all of the Ti1–Ti3 pairs at 3.31 Å, 1/3 of the Ti1–Ti1 pairs at 4.77 Å and all at 5.60 Å", "energy_meV_per_magnetic_atom": -0.1}, {"order": "parallel spins", "energy_meV_per_magnetic_atom": 0}]}, "ground_state": {"method": "r²SCAN", "program": "dft", "energy_above_hull_meV_per_atom": 0}, "notes_on_the_results": {"notes": ["By their coarse meshes of k-points, the list's energies can be several meV off.", "The magnetic order is undecided, since the lowest states are too close to rank with confidence. One of them has a net moment of 2.8 μB per formula unit, and the values are for another. Spins are opposed in half of the Ti1–Ti2 pairs at 2.80 Å. The spins form (001) layers 2.8 Å apart, two up and two down. DFT often gives a metal weak moments that the real one lacks, so this one's may not be real.", "This is the lowest state found from 19 collinear starts. The list's distances and energies, per magnetic atom, are from rougher runs with fewer k-points, on the structure relaxed from parallel spins. With the two compared states relaxed and with the full k-points, this state lies 1.2 meV per magnetic atom below parallel spins. The list leaves out further states, from 0.0 up. The atoms that count as magnetic here are 2/5 of the Ti.", "In its magnetic order, a distortion shifts atoms by up to 0.01 Å, which is averaged out in the structure that is given."]}}